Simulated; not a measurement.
{"material": "Fm-3m YN(100) on Pnna GeAsSe(001)", "family": "junctions of semiconductors and insulators", "design": {"substrate": "GeAsSe", "film": "YN", "fit": 1}, "method": "One abrupt interface between two stoichiometric slabs in vacuum, at 0 K, with the film strained to the substrate. Each crystal was relaxed beforehand in r²SCAN+rVV10 in VASP. The learned potential PET-MAD ranked its faces and endings, and with D3 chose the arrangement, and but for a ferromagnet set the film's thinning and inner displacements and each slab's far face, which DFT holds as they are. r²SCAN+rVV10 in our DFT code (PAW, 480 eV, dipole correction) relaxed up to 6 Å on each side of the interface, and the same atoms of each slab alone, for up to three pairs of endings. The values are those of the pair with the highest work of separation less what its two cuts cost in the potential. Band edges are those of the unstrained bulk crystals in HSE06, plus any spin–orbit shift from r²SCAN in VASP, lined up by the atoms' potentials in each slab's middle, and followed to the interface along any field there.", "check_against_measurements": {"summary": "The valence offsets were compared with published measurements on 103 pairs, whatever face was measured, and the conduction offsets on 40, many of them derived from measured gaps. They were 0.91 and 0.93 eV off (root mean square). Half of the valence offsets were within 0.38 eV, but 19 missed by over 1 eV, and the worst by 3.9 eV. Sorted afterwards, those with a face that is said to be made neutral by a partly filled plane, or with a warning of a field, did no better than predicting no change, and those with a gap of over 6 eV were about 1.2 eV off. The work and the dipole are unchecked. About a fifth of the library was added after this comparison: most of its magnets, ordered alloys and semimetals, every crystal of over 24 atoms, and those with Pr, Nd or a noble gas.", "properties": {"valence offset": {"bar": "missed, with a mean error in a change of 0.92 eV, against a bar of 0.35 and 1.76 for predicting no change", "least_change_taken_as_resolved": "0.95 eV"}, "conduction offset": {"bar": "missed, with a mean error in a change of 0.70 eV, against a bar of 0.35 and 1.42 for predicting no change", "least_change_taken_as_resolved": "0.95 eV"}}}, "known_limit": "Our DFT code often warns that a k-mesh, which is shifted off Γ, lacks the crystal's symmetry. For 107 bulk crystals with that warning, the HSE06 gaps were within 0.1 eV of VASP's. Its effect on the slabs is untested.", "warnings": ["Nothing tests whether the two crystals would react, or whether this interface could be grown. Other faces, endings or oxygen contents can give very different values."], "substrate": {"formula": "GeAsSe", "space_group": "Pnna", "lattice_lengths_A": [5.091, 10.189, 11.843], "face": "(001)", "cells_in_the_ending": 1, "outer_planes_before_relaxing": "As₂Se₂, Ge₃ at 1.6 Å, Ge at 1.8 Å", "hse06_gap_eV": 2.28, "spin_orbit_coupling_included": true, "bare_ionisation_energy_eV": 6.04, "bare_electron_affinity_eV": 3.76}, "film": {"formula": "YN", "space_group": "Fm-3m", "lattice_lengths_A": [4.887, 4.887, 4.887], "face": "(100)", "cells_in_the_ending": 1, "outer_planes_before_relaxing": "YN, YN at 2.4 Å", "hse06_gap_eV": 1.06, "spin_orbit_coupling_included": true, "bare_ionisation_energy_eV": 4.52, "bare_electron_affinity_eV": 3.45}, "fit": "4 cells of YN(100) on 1 of GeAsSe(001), with [001] along [100], in 51.9 Å² and 128 atoms; the film is strained by +4.2% and +4.2% in the plane and −1.7% along its normal", "values": {"valence_offset_eV": 1.13, "conduction_offset_eV": -0.08, "work_of_separation_J_per_m2": 0.58, "shortest_distance_across_A": 3.06, "interface_dipole_eV": -0.38, "alignment": "between types I and II, as the two conduction edges are nearly level"}, "standard_errors": {}, "definitions": {"valence_offset_eV": "The film's valence edge less the substrate's.", "conduction_offset_eV": "The film's conduction edge less the substrate's.", "work_of_separation_J_per_m2": "The energy to part the interface into two relaxed slabs, with the film still strained.", "shortest_distance_across_A": "The shortest distance between an atom of the substrate and one of the film.", "interface_dipole_eV": "How far joining raises the film's levels against the substrate's, from where a common vacuum level puts them."}, "search": ["the learned potential PET-MAD, with D3's dispersion, relaxed 32 placings, and has a work of separation of 0.77 J/m² for this one", "GeAsSe ends, before relaxing and in one cell of its face, in As₂Se₂, Ge₃ at 1.6 Å, Ge at 1.8 Å", "YN ends, before relaxing and in one cell of its face, in YN, YN at 2.4 Å"], "other_endings": [], "bonding": "shortest distance across 3.06 Å (Y–Se, the film's atom first); contacts within 1.17 times their covalent radii and 0.7 Å of both atoms' shortest: Y–Se 3.9 per nm² at 3.06 Å, Y–As 3.9 per nm² at 3.20–3.21 Å", "structure": {"cell_A": [[5.091, 0.0, 0.0], [0.0, 10.189, 0.0], [0.0, 0.0, 60.48]], "symbols": "Se Se As As Ge Ge Ge Ge As As Se Se Se Se As As Ge Ge Ge Ge As As Se Se Se Se As As Ge Ge Ge Ge As As Se Se Se Se As As Ge Ge Ge Ge As As Se Se Y N Y N Y N Y N Y N Y N Y N Y N Y N Y N Y N Y N Y N Y N Y N Y N Y N Y N Y N Y N Y N Y N Y N Y N Y N Y N Y N Y N Y N Y N Y N Y N Y N Y N Y N Y N Y N Y N Y N Y N", "substrate_atoms": 48, "positions_from_the_learned_potential_A": [[4.74, 1.58, 7.43], [2.9, 8.61, 7.43], [0.4, 5.96, 7.71], [2.15, 4.23, 7.71], [3.82, 10.19, 8.91], [1.52, 7.64, 9.11], [1.03, 2.56, 9.11], [3.82, 5.1, 9.31], [0.41, 9.31, 10.51], [2.15, 0.88, 10.51], [4.72, 3.49, 10.79], [2.92, 6.7, 10.78], [0.36, 6.69, 13.41], [2.18, 3.5, 13.41], [4.69, 0.87, 13.64], [2.95, 9.32, 13.64], [1.27, 5.09, 14.89], [3.6, 2.55, 15.07], [4.04, 7.64, 15.07], [1.27, 0.0, 15.25], [4.69, 4.22, 16.5], [2.95, 5.97, 16.5], [0.36, 8.6, 16.73], [2.18, 1.59, 16.73], [4.73, 1.59, 19.33], [2.91, 8.6, 19.33], [0.4, 5.97, 19.56], [2.15, 4.22, 19.56], [3.82, 0.0, 20.82], [1.5, 7.64, 20.99], [1.05, 2.55, 20.99], [3.82, 5.09, 21.17], [0.4, 9.32, 22.42], [2.15, 0.87, 22.42], [4.73, 3.5, 22.65], [2.91, 6.69, 22.65], [0.29, 6.61, 25.28], [2.21, 3.55, 25.28], [4.67, 0.87, 25.48], [2.92, 9.3, 25.48], [1.25, 5.08, 26.79], [3.59, 2.54, 26.93], [4.0, 7.63, 26.92], [1.25, 10.18, 27.05], [4.67, 4.21, 28.36], [2.93, 5.96, 28.35], [0.49, 8.47, 28.53], [2.01, 1.69, 28.53], [2.46, 8.84, 53.05], [5.0, 8.84, 53.03], [5.01, 8.84, 50.73], [2.45, 8.84, 50.75], [2.46, 8.84, 48.32], [2.46, 1.2, 48.32], [5.01, 8.84, 45.92], [2.46, 8.84, 45.92], [2.46, 8.84, 43.51], [2.46, 6.29, 43.51], [5.01, 8.84, 41.11], [2.46, 8.84, 41.11], [2.46, 8.84, 38.71], [2.46, 1.2, 38.71], [5.01, 8.84, 36.31], [2.46, 8.84, 36.31], [2.45, 8.82, 33.89], [2.46, 6.31, 33.89], [4.98, 8.84, 31.53], [2.5, 8.89, 31.62], [2.46, 3.74, 53.05], [5.0, 3.74, 53.03], [5.01, 3.75, 50.73], [2.45, 3.75, 50.75], [2.46, 3.75, 48.32], [2.46, 6.29, 48.32], [5.01, 3.75, 45.92], [2.46, 3.75, 45.92], [2.46, 3.75, 43.51], [2.46, 1.2, 43.51], [5.01, 3.75, 41.11], [2.46, 3.75, 41.11], [2.46, 3.75, 38.71], [2.46, 6.29, 38.71], [5.01, 3.75, 36.31], [2.46, 3.75, 36.31], [2.46, 3.74, 33.87], [2.46, 1.22, 33.9], [5.01, 3.72, 31.51], [2.47, 3.79, 31.6], [5.01, 1.2, 53.05], [2.46, 1.2, 53.03], [2.47, 1.2, 50.73], [5.0, 1.2, 50.75], [5.01, 1.2, 48.32], [5.01, 3.75, 48.32], [2.46, 1.2, 45.92], [5.01, 1.2, 45.92], [5.01, 1.2, 43.51], [5.01, 8.84, 43.51], [2.46, 1.2, 41.11], [5.01, 1.2, 41.11], [5.01, 1.2, 38.71], [5.01, 3.75, 38.71], [2.46, 1.2, 36.31], [5.01, 1.2, 36.31], [5.02, 1.19, 33.89], [5.01, 8.85, 33.9], [2.49, 1.15, 31.53], [4.97, 1.22, 31.62], [5.01, 6.29, 53.05], [2.46, 6.29, 53.03], [2.47, 6.29, 50.73], [5.0, 6.29, 50.75], [5.01, 6.29, 48.32], [5.01, 8.84, 48.32], [2.46, 6.29, 45.92], [5.01, 6.29, 45.92], [5.01, 6.29, 43.51], [5.01, 3.75, 43.51], [2.46, 6.29, 41.11], [5.01, 6.29, 41.11], [5.01, 6.29, 38.71], [5.01, 8.84, 38.71], [2.46, 6.29, 36.31], [5.01, 6.29, 36.31], [5.0, 6.28, 33.87], [5.01, 3.76, 33.88], [2.44, 6.28, 31.51], [5.03, 6.32, 31.6]], "relaxed_positions_A": [[4.74, 1.58, 7.43], [2.9, 8.61, 7.43], [0.4, 5.96, 7.71], [2.15, 4.23, 7.71], [3.82, 10.19, 8.91], [1.52, 7.64, 9.11], [1.03, 2.56, 9.11], [3.82, 5.1, 9.31], [0.41, 9.31, 10.51], [2.15, 0.88, 10.51], [4.72, 3.49, 10.79], [2.92, 6.7, 10.78], [0.36, 6.69, 13.41], [2.18, 3.5, 13.41], [4.69, 0.87, 13.64], [2.95, 9.32, 13.64], [1.27, 5.09, 14.89], [3.6, 2.55, 15.07], [4.04, 7.64, 15.07], [1.27, 0.0, 15.25], [4.69, 4.22, 16.5], [2.95, 5.97, 16.5], [0.36, 8.6, 16.73], [2.18, 1.59, 16.73], [4.73, 1.59, 19.33], [2.91, 8.6, 19.33], [0.4, 5.97, 19.56], [2.15, 4.22, 19.56], [3.82, 0.0, 20.82], [1.5, 7.64, 20.99], [1.05, 2.55, 20.99], [3.82, 5.09, 21.17], [0.4, 9.32, 22.42], [2.15, 0.87, 22.42], [4.73, 3.5, 22.65], [2.91, 6.69, 22.65], [0.3, 6.64, 25.27], [2.2, 3.51, 25.27], [4.66, 0.86, 25.54], [2.93, 9.31, 25.54], [1.25, 5.08, 26.77], [3.57, 2.55, 26.96], [4.02, 7.62, 26.96], [1.25, 10.18, 27.13], [4.67, 4.23, 28.37], [2.93, 5.94, 28.37], [0.51, 8.44, 28.57], [1.99, 1.73, 28.57], [2.47, 8.84, 53.01], [5.01, 8.84, 52.98], [5.02, 8.84, 50.69], [2.46, 8.84, 50.7], [2.47, 8.84, 48.28], [2.47, 1.2, 48.28], [5.01, 8.84, 45.87], [2.47, 8.84, 45.87], [2.47, 8.84, 43.47], [2.47, 6.29, 43.47], [5.01, 8.84, 41.07], [2.47, 8.84, 41.07], [2.47, 8.84, 38.67], [2.47, 1.2, 38.67], [5.01, 8.84, 36.27], [2.47, 8.84, 36.27], [2.46, 8.83, 33.87], [2.47, 6.3, 33.85], [4.98, 8.84, 31.53], [2.5, 8.89, 31.59], [2.47, 3.74, 53.01], [5.01, 3.74, 52.98], [5.02, 3.75, 50.69], [2.46, 3.74, 50.7], [2.47, 3.75, 48.28], [2.47, 6.29, 48.28], [5.01, 3.75, 45.87], [2.47, 3.75, 45.87], [2.47, 3.75, 43.47], [2.47, 1.2, 43.47], [5.01, 3.75, 41.07], [2.47, 3.75, 41.07], [2.47, 3.75, 38.67], [2.47, 6.29, 38.67], [5.01, 3.75, 36.27], [2.47, 3.75, 36.27], [2.47, 3.74, 33.86], [2.47, 1.21, 33.86], [5.02, 3.7, 31.52], [2.47, 3.79, 31.56], [5.01, 1.19, 53.01], [2.46, 1.19, 52.98], [2.47, 1.2, 50.69], [5.01, 1.2, 50.7], [5.01, 1.2, 48.28], [5.01, 3.75, 48.28], [2.47, 1.2, 45.87], [5.01, 1.2, 45.87], [5.01, 1.2, 43.47], [5.01, 8.84, 43.47], [2.47, 1.2, 41.07], [5.01, 1.2, 41.07], [5.01, 1.2, 38.67], [5.01, 3.75, 38.67], [2.47, 1.2, 36.27], [5.01, 1.2, 36.27], [5.02, 1.19, 33.87], [5.02, 8.84, 33.86], [2.49, 1.15, 31.53], [5.0, 1.24, 31.59], [5.01, 6.29, 53.01], [2.46, 6.29, 52.98], [2.47, 6.29, 50.69], [5.01, 6.29, 50.7], [5.01, 6.29, 48.28], [5.01, 8.84, 48.28], [2.47, 6.29, 45.87], [5.01, 6.29, 45.87], [5.01, 6.29, 43.47], [5.01, 3.75, 43.47], [2.47, 6.29, 41.07], [5.01, 6.29, 41.07], [5.01, 6.29, 38.67], [5.01, 8.84, 38.67], [2.47, 6.29, 36.27], [5.01, 6.29, 36.27], [5.0, 6.29, 33.86], [5.01, 3.75, 33.85], [2.44, 6.29, 31.52], [5.04, 6.35, 31.56]], "largest_force_eV_per_A": 0.018}, "notes_on_the_results": {"warnings": ["In the slab of YN, the elements' potentials have shifted from the bulk's by amounts that differ by 0.32 eV, and their mean places its edges."]}, "run_times": ["structure search with the learned potential PET-MAD and D3 (128 atoms): 222 s on 16 vCPUs (AMD EPYC).", "r²SCAN+rVV10 potentials and edges of a bulk crystal in our DFT code, 2 runs (2 to 24 atoms): 4 to 32 s each on 16 vCPUs (AMD EPYC, Intel Xeon).", "HSE06 band edges of a bulk crystal in our DFT code (24 atoms): 33 s on 60 vCPUs (Intel Xeon).", "HSE06 band edges of a bulk crystal in our DFT code (2 atoms): 5 s on 16 vCPUs (AMD EPYC).", "r²SCAN+rVV10 relaxation of a slab in our DFT code, 3 runs (48 to 128 atoms): 33 to 544 s each on 16 vCPUs (AMD EPYC).", "r²SCAN+rVV10 single point of a slab in our DFT code, 3 runs (48 to 128 atoms): 26 to 178 s each on 16 vCPUs (AMD EPYC, Intel Xeon)."]}